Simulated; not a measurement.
{"property": "how strain changes a point defect's energies", "host": "4H-SiC", "formula": "SiC", "defect": "a vacancy of Si paired with an interstitial O", "symbol": "v_Si–O_i", "method": "Plane-wave PAW DFT, in a supercell of 400 sites with one k-point at Γ, Gaussian smearing of 0.01 eV and no symmetry, at 0 K and without vibrations, dispersion or spin–orbit coupling. Each charge starts from its own lowest site, structure and spin, which a search of many sites, rebonded shapes and random moves had found in r²SCAN and HSE06, without strain and with an older build. HSE06 relaxed the atoms to 0.005 eV/Å without strain, and to 0.01 at each strain of the series. DD-r²SCAN and r²SCAN each moved the atoms again, without strain. Each method has its own lattice and elastic constants, and its cutoff's middle is 510 eV in HSE06, 570 eV in DD-r²SCAN and 570 eV in r²SCAN. DD-r²SCAN is a dielectric-dependent global hybrid on r²SCAN, whose 15.1% of exact exchange is the inverse of r²SCAN's optical permittivity. G₀W₀ gives only the slope of the host's gap, on r²SCAN's orbitals and lattice and among 6×6×2 k-points. Each relaxed cell was searched for lower electronic states, with an open shell's net spin held. A strained one starts from the unstrained structure and magnetic order, so another form may come lower under strain. Dipoles come from the stress less the perfect supercell's, averaged over the defect's own symmetry. Charged formation energies have Kumagai and Oba's correction, with r²SCAN's static permittivity and its slope in the strain. Their dipoles take the band edge's own slope, in place of the program's estimated offset.", "known_error": "Against measurements, and as a share of their mean size, HSE06 missed the volumes of 12 dopants in Si, Ge, GaAs and diamond by 20% on average, the pressure shifts of 16 levels in Si, Ge, GaAs and InP by 19%, and the traceless dipoles of 6 defects in Si and diamond by 26%, with every clear sign right. Most of those levels' shifts are largely the band's own. No other host was checked, and so no oxide or nitride.", "definitions": "Strain and stress are positive in tension. The conventional cell's a lies along x and its b in the plane of x and y, and tensors are listed as xx, yy, zz, yz, xz and xy. The elastic dipole is minus the formation energy's slope in the strain, with the atoms' chemical potentials fixed. The relaxation volume is that energy's slope in the pressure, where 1 Å³ is 6.24 meV/GPa. It's the crystal's change of volume at a fixed number of sites. An atom's listed neighbours are only its nearest, and may leave out bonds that are over about a tenth longer. So these volumes and the series leave out the new site that a vacancy's atom may take elsewhere, which its formation volume and enthalpy would include. A charged defect's values depend on where its electrons go, and have the Fermi level tied to the valence band's top unless they name the conduction band. Where a strain splits either edge, dipoles and slopes take its mean, while the series takes the highest valence state and the lowest conduction one. Under biaxial strain the crystal is a film on the named plane with a free face, and under uniaxial stress a bar along the named direction with free sides, both by linear elasticity. Slopes are for the printed orientation under each equivalent plane or direction. The series takes at each sign the one that lowers the energy most, as if the defect could turn. The values hold only for the printed form and its copies under the host's symmetry. Any form on an unlike site or along an unlike bond (basal instead of along c, or the reverse) wasn't strained, though it can lie close in energy and have slopes of the other sign.", "notes": ["By the search it can also take the charge -2, 0 and +1, at which it wasn't strained."], "host_crystal": {"space_group": "P6_3mc", "a_b_c_Å": {"HSE06": [3.073, 3.073, 10.056], "DD-r²SCAN": [3.069, 3.069, 10.048], "r²SCAN": [3.078, 3.078, 10.077]}, "volume_per_atom_Å3": {"HSE06": 10.28, "DD-r²SCAN": 10.25, "r²SCAN": 10.33}, "bulk_modulus_GPa": {"HSE06": 232, "DD-r²SCAN": 235, "r²SCAN": 227}, "elastic_constants_in_HSE06_GPa": {"C11": 528, "C12": 115, "C13": 57, "C33": 577, "C44": 171, "C66": 207}, "band_gap_eV": {"HSE06": 3.15, "DD-r²SCAN": 3.51, "r²SCAN": 2.61}, "gap_under_pressure_meV_per_GPa": {"HSE06": 2.3, "DD-r²SCAN": 3.0, "r²SCAN": 2.3, "G₀W₀": 4.4}, "dipole_to_add_per_unit_charge_for_the_conduction_band_in_HSE06_eV": [-2.6, -2.6, 6.8, 0.0, 0.0, 0.0]}, "states": [{"charge": -1, "net_spin_μB": 1, "structure_in_HSE06": {"point_group_within_0.04_Å": "m", "in_words": "One O has 2 C at 1.51 Å, and lies 0.70 Å from a site of Si, which in the perfect crystal has 4 neighbours at a mean 1.89 Å. The host's other largest moves are C by 0.30 Å. The largest moments, in μB, are 0.53 on C.", "nearest_atoms_Å": ["O 0.00 0.00 0.00", "C -1.36 0.64 -0.08", "C 1.36 0.64 -0.08", "C 0.00 -2.37 -0.09"]}, "Bader_charges_and_volumes_in_HSE06": "O -0.96 e and 9.8 Å³; the perfect host's C -2.87 e and 16.3 Å³; the perfect host's Si +2.87 e and 4.3 Å³", "elastic_dipole_eV": {"HSE06": [-14.8, 6.3, 13.9, -0.6, 0.0, 0.0], "DD-r²SCAN": [-14.7, 6.5, 14.4, -0.6, 0.0, 0.0], "r²SCAN": [-13.8, 6.5, 13.5, -0.6, 0.0, 0.0]}, "relaxation_volume_Å3": {"HSE06": 1.3, "DD-r²SCAN": 1.5, "r²SCAN": 1.5}, "relaxation_volume_with_the_Fermi_level_at_the_conduction_band_Å3": {"HSE06": 0.9, "DD-r²SCAN": 1.0, "r²SCAN": 1.2}, "slopes_of_the_formation_energy": {"meV_per_%_of_biaxial_strain": {"(0 0 1)": {"HSE06": 113, "DD-r²SCAN": 109, "r²SCAN": 96}}, "meV_per_%_of_strain_under_uniaxial_stress": {"[1 0 0]": {"HSE06": 172, "DD-r²SCAN": 171, "r²SCAN": 160}, "[1 1 0], [0 1 0]": {"HSE06": -19, "DD-r²SCAN": -21, "r²SCAN": -22}}}}], "agreement_of_the_methods": "Each of the defect's volumes and slopes has 3 methods. Of the 5 that aren't close to zero, they agree on every sign, and their range is a median 16% of the largest size.", "series_in_HSE06": {"hydrostatic_pressure": {"volume_change_%": [-1.5, 0.0, 1.5], "pressure_GPa": [3.6, 0.0, -3.38], "band_gap_eV": [3.153, 3.146, 3.138], "charge_-1": {"change_in_formation_energy_meV": [23, 0, -31], "mean_distance_from_O_to_its_2_nearest_C_Å": [1.503, 1.509, 1.514]}}, "biaxial_strain_on_(0 0 1)": {"strain_%": [-2.0, -1.0, 0.0, 1.0, 2.0], "stress_GPa": [-13.7, -6.58, 0.0, 6.06, 11.62], "volume_change_per_unit_strain": 1.8, "band_gap_eV": [2.986, 3.073, 3.146, 3.145, 3.042], "rise_of_the_valence_top_beyond_its_mean_slope_meV": [13, 3, 0, 64, 161], "charge_-1": {"change_in_formation_energy_meV": [-286, -128, 0, 40, 26], "mean_distance_from_O_to_its_2_nearest_C_Å": [1.486, 1.497, 1.509, 1.52, 1.531]}}, "uniaxial_stress_along_[1 0 0]_unless_another_is_named": {"strain_%": [-1.0, 0.0, 1.0], "stress_GPa": [-5.12, 0.0, 4.87], "volume_change_per_unit_strain": 0.71, "band_gap_eV": [3.04, 3.146, 3.069], "rise_of_the_valence_top_beyond_its_mean_slope_meV": [55, 0, 50], "charge_-1": {"direction": ["[1 0 0]", null, "[1 1 0]"], "change_in_formation_energy_meV": [-231, 0, -74], "mean_distance_from_O_to_its_2_nearest_C_Å": [1.499, 1.509, 1.51]}}}, "run_times": ["HSE06 relaxation and search for lower states of the perfect supercell, in the DFT code (400 atoms): 40 s on one H200.", "HSE06 relaxation and search for lower states, in the DFT code (400 atoms): 38 s on one H200.", "HSE06 relaxations and searches for lower states under strain of the perfect supercell, in the DFT code, 2 runs (400 atoms): 72 to 78 s each on one H200.", "HSE06 relaxations and searches for lower states under strain of the perfect supercell, in the DFT code, 2 runs (400 atoms): 73 to 140 s each on one H100.", "HSE06 relaxations and searches for lower states under strain, in the DFT code (400 atoms): 284 s on one H200.", "DD-r²SCAN relaxation and search for lower states of the perfect supercell, in the DFT code (400 atoms): 55 s on one H200.", "DD-r²SCAN relaxation and search for lower states, in the DFT code (400 atoms): 59 s on one H200.", "r²SCAN relaxation and search for lower states of the perfect supercell, in the DFT code (400 atoms): 135 s on 16 vCPUs (AMD EPYC).", "r²SCAN relaxation and search for lower states, in the DFT code (400 atoms): 362 s on 16 vCPUs (AMD EPYC)."]}